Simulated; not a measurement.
{"material": "C2/c Y₂GeO₅(20-1) on Fm-3m CaF₂(110)", "family": "junctions of semiconductors and insulators", "design": {"substrate": "CaF2", "film": "Y2GeO5", "fit": 1}, "method": "One abrupt interface between two stoichiometric slabs in vacuum, at 0 K, with the film strained to the substrate. Indices are on the axes of each space group's standard setting. Each crystal was relaxed beforehand in r²SCAN+rVV10 in VASP. The learned potential PET-MAD ranked its faces and endings, and with D3 chose the arrangement, and but for magnetic metals and some other magnets set the film's thinning and inner displacements and each slab's far face, which DFT holds as they are. r²SCAN+rVV10 in our DFT code (PAW, 480 eV, dipole correction) relaxed up to 6 Å on each side of the interface, and the same atoms of each slab alone, for up to three pairs of endings. The values are those of the pair with the highest work of separation less the cost of its two cuts, which is the potential's less what the bare slabs gain in DFT. Band edges are those of the unstrained bulk crystals in HSE06, plus any spin–orbit shift from r²SCAN in VASP, lined up by the atoms' potentials in each slab's middle, and followed to the interface along any field there.", "check_against_measurements": {"summary": "The valence offsets were compared with published measurements on 103 pairs, whatever face was measured, and the conduction offsets on 40, many of them derived from measured gaps. They were 0.91 and 0.93 eV off (root mean square). Half of the valence offsets were within 0.38 eV, but 19 missed by over 1 eV, and the worst by 3.9 eV. Sorted afterwards, those with a face that is said to be made neutral by a partly filled plane, or with a warning of a field, did no better than predicting no change, and those with a gap of over 6 eV were about 1.2 eV off. The work and the dipole are unchecked. About a fifth of the library was added after this comparison: most of its magnets, ordered alloys and semimetals, every crystal of over 24 atoms, and those with Pr, Nd or a noble gas.", "properties": {"valence offset": {"bar": "missed, with a mean error in a change of 0.92 eV, against a bar of 0.35 and 1.76 for predicting no change", "least_change_taken_as_resolved": "0.95 eV"}, "conduction offset": {"bar": "missed, with a mean error in a change of 0.70 eV, against a bar of 0.35 and 1.42 for predicting no change", "least_change_taken_as_resolved": "0.95 eV"}}}, "known_limit": "Our DFT code often warns that a k-mesh, which is shifted off Γ, lacks the crystal's symmetry. For 107 bulk crystals with that warning, the HSE06 gaps were within 0.1 eV of VASP's. Its effect on the slabs is untested.", "warnings": ["Only those faces of Y₂GeO₅ that have small cells were tried, so it may have one of lower energy.", "Nothing tests how far the two crystals would react in time, or whether this interface could be grown. Other faces, endings or oxygen contents can give very different values."], "caution": "Some of these results are doubtful; see the notes after them.", "substrate": {"formula": "CaF2", "space_group": "Fm-3m", "lattice_lengths_A": [5.427, 5.427, 5.427], "face": "(110)", "cells_in_the_ending": 1, "outer_planes_before_relaxing": "CaF₂, CaF₂ at 1.9 Å", "on_the_relaxed_bare_face": "each element's outermost atom lies at a depth of 0.0 Å for F and 0.2 Å for Ca", "hse06_gap_eV": 9.49, "r2scan_rvv10_gap_without_spin_orbit_coupling_eV": 7.94, "spin_orbit_coupling_included": false, "bare_ionisation_energy_eV": 8.78, "bare_electron_affinity_eV": -0.71}, "film": {"formula": "Y2GeO5", "space_group": "C2/c", "lattice_lengths_A": [14.874, 6.804, 10.409], "face": "(20-1)", "cells_in_the_ending": 1, "outer_planes_before_relaxing": "O, YO at 1.2 Å, YGeO at 1.5 Å, O₂ at 1.8 Å", "on_the_relaxed_bare_face": "each element's outermost atom lies at a depth of 0.0 Å for O, 1.0 Å for Y and 1.1 Å for Ge", "note": "The lattice lengths are the unstrained crystal's, and the bare levels the strained film's.", "hse06_gap_eV": 5.86, "r2scan_rvv10_gap_without_spin_orbit_coupling_eV": 4.73, "spin_orbit_coupling_included": true, "bare_ionisation_energy_eV": 7.51, "bare_electron_affinity_eV": 1.64}, "fit": "2 cells of Y₂GeO₅(20-1) on 6 of CaF₂(110), with [010] along [1-1-2], in 124.9 Å² and 340 atoms; the film is strained by +3.9% and −2.3% in the plane and −0.3% along its normal", "values": {"valence_offset_eV": 2.85, "conduction_offset_eV": -0.78, "work_of_separation_J_per_m2": 0.99, "shortest_distance_across_A": 2.14, "interface_dipole_eV": 1.58, "alignment": "straddling (type I), with the lower conduction edge in Y₂GeO₅ and the higher valence edge in Y₂GeO₅"}, "standard_errors": {}, "definitions": {"valence_offset_eV": "The film's valence edge less the substrate's.", "conduction_offset_eV": "The film's conduction edge less the substrate's.", "work_of_separation_J_per_m2": "The energy to part the interface into two relaxed slabs, with the film still strained.", "shortest_distance_across_A": "The shortest distance between an atom of the substrate and one of the film.", "interface_dipole_eV": "How far joining raises the film's levels against the substrate's, from where a common vacuum level puts them."}, "search": ["the learned potential PET-MAD, with D3's dispersion, relaxed 32 placings, and has a work of separation of 1.10 J/m² for this one", "CaF₂ ends, before relaxing and in one cell of its face, in CaF₂, CaF₂ at 1.9 Å", "Y₂GeO₅ ends, before relaxing and in one cell of its face, in O, YO at 1.2 Å, YGeO at 1.5 Å, O₂ at 1.8 Å"], "other_endings": [], "bonding": "shortest distance across 2.14 Å (O–Ca, the film's atom first); contacts within 1.17 times their covalent radii and 0.7 Å of both atoms' shortest: O–Ca 6.4 per nm² at 2.14–2.74 Å, Y–F 6.4 per nm² at 2.26–2.61 Å, Y–Ca 0.8 per nm² at 3.02 Å", "structure": {"cell_A": [[3.837, 5.427, 0.0], [-15.349, 10.854, 0.0], [0.0, 0.0, 50.4]], "symbols": "Ca F F Ca F F Ca F F Ca F F Ca F F Ca F F Ca F F Ca F F Ca F F Ca F F Ca F F Ca F F Ca F F Ca F F Ca F F Ca F F Ca F F Ca F F Ca F F Ca F F Ca F F Ca F F Ca F F Ca F F Ca F F Ca F F Ca F F Ca F F Ca F F Ca F F Ca F F Ca F F Ca F F Ca F F Ca F F Ca F F Ca F F Ca F F Ca F F Ca F F Ca F F Ca F F Ca F F Ca F F Ca F F Ca F F Ca F F Ca F F Ca F F Ca F F Ca F F Ca F F Ca F F Ca F F Ca F F Ca F F Ca F F Ca F F Ca F F Ca F F O O Y O Y Ge O O O O Ge Y O Y O O O O Y O Y Ge O O O O Ge Y O Y O O O O Y O Y Ge O O O O Ge Y O Y O O O O Y O Y Ge O O O O Ge Y O Y O O O O Y O Y Ge O O O O Ge Y O Y O O O O Y O Y Ge O O O O Ge Y O Y O O O O Y O Y Ge O O O O Ge Y O Y O O O O Y O Y Ge O O O O Ge Y O Y O O O O Y O Y Ge O O O O Ge Y O Y O O O O Y O Y Ge O O O O Ge Y O Y O O", "substrate_atoms": 180, "positions_from_the_learned_potential_A": [[-9.59, 13.57, 7.14], [-11.51, 14.85, 6.96], [-11.51, 12.28, 6.95], [-11.51, 10.85, 8.81], [-9.59, 12.2, 8.91], [-13.43, 9.5, 8.91], [-9.59, 13.57, 10.83], [-11.51, 14.92, 10.8], [-11.51, 12.21, 10.8], [-11.51, 10.85, 12.73], [-9.59, 12.21, 12.73], [-13.43, 9.5, 12.73], [-9.59, 13.57, 14.64], [-11.51, 14.92, 14.64], [-11.51, 12.21, 14.64], [-11.51, 10.85, 16.56], [-9.59, 12.21, 16.56], [-13.43, 9.5, 16.56], [-9.59, 13.57, 18.48], [-11.51, 14.92, 18.48], [-11.51, 12.21, 18.48], [-11.56, 10.78, 20.41], [-9.63, 12.13, 20.46], [-9.62, 14.85, 20.4], [-9.69, 13.39, 22.34], [-11.56, 14.76, 22.2], [-11.69, 12.06, 22.5], [-11.74, 10.53, 24.32], [-9.87, 11.95, 24.57], [-9.82, 14.55, 24.26], [-5.75, 8.14, 7.14], [-7.67, 9.43, 6.96], [-7.67, 6.85, 6.95], [-7.67, 5.43, 8.81], [-5.75, 6.78, 8.91], [-5.75, 9.5, 8.91], [-5.76, 8.14, 10.83], [-7.67, 9.5, 10.8], [-7.67, 6.78, 10.8], [-7.67, 5.43, 12.73], [-5.76, 6.78, 12.73], [-5.76, 9.5, 12.73], [-5.76, 8.14, 14.64], [-7.67, 9.5, 14.64], [-7.67, 6.78, 14.64], [-7.67, 5.43, 16.56], [-5.76, 6.78, 16.56], [-5.76, 9.5, 16.56], [-5.76, 8.14, 18.48], [-7.67, 9.5, 18.48], [-7.67, 6.78, 18.48], [-7.61, 5.5, 20.47], [-5.79, 6.9, 20.5], [-5.69, 9.59, 20.45], [-5.64, 8.46, 22.42], [-7.72, 9.51, 22.33], [-7.6, 6.96, 22.65], [-7.38, 5.99, 24.7], [-5.3, 7.49, 24.44], [-5.62, 10.54, 24.12], [-9.59, 8.14, 7.14], [-11.51, 9.43, 6.96], [-7.67, 12.28, 6.95], [-7.67, 10.85, 8.81], [-5.75, 12.2, 8.91], [-9.59, 9.5, 8.91], [-9.59, 8.14, 10.83], [-11.51, 9.5, 10.8], [-7.67, 12.21, 10.8], [-7.67, 10.85, 12.73], [-9.59, 6.78, 12.73], [-9.59, 9.5, 12.73], [-9.59, 8.14, 14.64], [-11.51, 9.5, 14.64], [-7.67, 12.21, 14.64], [-7.67, 10.85, 16.56], [-9.59, 6.78, 16.56], [-9.59, 9.5, 16.56], [-9.59, 8.14, 18.48], [-11.51, 9.5, 18.48], [-7.67, 12.21, 18.48], [-7.68, 10.84, 20.41], [-9.59, 6.79, 20.49], [-9.62, 9.47, 20.45], [-9.65, 8.11, 22.35], [-11.66, 9.38, 22.31], [-7.72, 12.14, 22.54], [-7.9, 10.57, 24.33], [-7.4, 12.29, 25.79], [-9.83, 9.31, 24.22], [-1.92, 8.14, 7.14], [-3.83, 9.43, 6.96], [-3.83, 6.85, 6.95], [-3.84, 5.43, 8.81], [-1.92, 6.78, 8.91], [-5.75, 4.08, 8.91], [-1.92, 8.14, 10.83], [-3.84, 9.5, 10.8], [-3.84, 6.78, 10.8], [-3.84, 5.43, 12.73], [-1.92, 6.78, 12.73], [-5.76, 4.07, 12.73], [-1.92, 8.14, 14.64], [-3.84, 9.5, 14.64], [-3.84, 6.78, 14.64], [-3.84, 5.43, 16.56], [-1.92, 6.78, 16.56], [-5.76, 4.07, 16.56], [-1.92, 8.14, 18.48], [-3.84, 9.5, 18.48], [-3.84, 6.78, 18.48], [-3.8, 5.52, 20.38], [-1.89, 6.84, 20.39], [-5.69, 4.17, 20.4], [-1.77, 8.36, 22.31], [-3.61, 9.69, 22.48], [-3.77, 7.06, 22.18], [-3.58, 6.01, 24.12], [-1.63, 6.99, 24.04], [-5.33, 4.64, 24.68], [-13.43, 13.57, 7.14], [0.0, 4.0, 6.96], [0.0, 1.43, 6.95], [-15.35, 10.85, 8.81], [-13.43, 12.2, 8.91], [1.92, 4.08, 8.91], [-13.43, 13.57, 10.83], [0.0, 4.07, 10.8], [0.0, 1.35, 10.8], [0.0, 0.0, 12.73], [-13.43, 12.21, 12.73], [1.92, 4.07, 12.73], [-13.43, 13.57, 14.64], [0.0, 4.07, 14.64], [0.0, 1.36, 14.64], [-15.35, 10.85, 16.56], [-13.43, 12.21, 16.56], [1.92, 4.07, 16.56], [1.92, 2.71, 18.48], [0.0, 4.07, 18.48], [0.0, 1.36, 18.48], [-11.52, 16.22, 20.35], [-13.43, 12.15, 20.37], [1.85, 4.04, 20.42], [1.83, 2.62, 22.23], [-0.18, 4.02, 22.28], [0.05, 1.21, 22.35], [3.58, 5.11, 24.1], [-13.79, 11.73, 24.84], [1.79, 3.89, 24.01], [-1.92, 2.71, 7.14], [-3.83, 4.0, 6.96], [0.0, 6.85, 6.95], [0.0, 5.43, 8.81], [1.92, 6.78, 8.91], [-1.92, 4.08, 8.91], [-1.92, 2.71, 10.83], [-3.84, 4.07, 10.8], [0.0, 6.78, 10.8], [0.0, 5.43, 12.73], [1.92, 6.78, 12.73], [-1.92, 4.07, 12.73], [-1.92, 2.71, 14.64], [-3.84, 4.07, 14.64], [0.0, 6.78, 14.64], [0.0, 5.43, 16.56], [1.92, 6.78, 16.56], [-1.92, 4.07, 16.56], [-1.92, 2.71, 18.48], [-3.84, 4.07, 18.48], [-0.0, 6.78, 18.48], [-0.04, 5.42, 20.32], [1.97, 6.74, 20.38], [-1.96, 4.07, 20.37], [-1.93, 2.62, 22.26], [-3.66, 4.26, 22.44], [0.04, 6.84, 22.13], [0.01, 5.45, 24.02], [1.91, 6.69, 24.11], [-2.36, 4.37, 25.17], [-1.05, 5.06, 43.45], [-4.72, 6.94, 42.76], [-4.05, 8.99, 42.39], [-2.14, 7.69, 42.45], [-2.86, 5.65, 42.25], [0.19, 4.67, 42.33], [-3.36, 3.42, 41.88], [0.73, 2.96, 42.41], [-6.18, 4.5, 41.31], [-0.84, 4.61, 40.83], [-1.16, 8.59, 41.31], [-1.41, 2.31, 41.28], [1.62, 5.61, 41.85], [-6.21, 6.72, 41.21], [0.28, 0.72, 40.8], [-4.08, 5.88, 40.31], [-1.09, 7.74, 39.79], [-1.82, 1.92, 39.23], [0.13, 5.89, 39.06], [2.68, 4.48, 38.97], [0.22, 0.79, 38.59], [-3.67, 5.81, 38.64], [-3.55, 9.92, 38.36], [-1.99, 5.43, 38.25], [0.24, 3.82, 38.03], [-3.99, 7.39, 37.96], [1.93, 3.4, 37.78], [-1.97, 8.37, 37.77], [-4.45, 4.68, 37.54], [-1.96, 3.28, 37.44], [0.04, 7.24, 37.25], [-0.56, 1.55, 36.66], [-7.04, 6.16, 36.16], [-1.88, 8.58, 35.57], [-4.95, 5.39, 35.38], [-2.8, 3.53, 35.29], [-0.12, 7.09, 35.05], [-0.38, 0.95, 35.04], [-0.39, 4.85, 34.88], [-5.12, 7.67, 34.83], [-2.99, 6.01, 34.37], [1.88, 6.12, 34.32], [-1.97, 4.6, 34.16], [1.61, 3.89, 34.15], [0.45, 2.01, 33.92], [-3.15, 8.3, 33.81], [-6.23, 5.1, 33.63], [-1.07, 7.52, 33.04], [-1.78, 3.99, 32.54], [1.45, 3.73, 31.95], [-0.38, 2.26, 31.76], [-3.65, 9.01, 31.66], [-6.13, 5.32, 31.43], [-0.44, 7.57, 31.42], [-4.1, 6.31, 31.24], [1.23, 7.03, 31.29], [-0.27, 0.26, 30.75], [-4.47, 3.78, 30.84], [-4.43, 7.87, 30.54], [-2.5, 4.74, 30.51], [-1.42, 6.64, 30.3], [1.42, 5.04, 30.25], [-0.5, 3.57, 29.95], [-7.17, 5.89, 29.46], [-4.08, 7.85, 28.84], [-2.46, 4.82, 28.25], [-1.95, 7.1, 28.02], [0.44, 5.73, 28.48], [-0.54, 3.71, 27.67], [-7.03, 5.16, 27.9], [-1.06, 1.45, 27.08], [-2.0, 9.31, 27.96], [-0.03, 7.79, 26.85], [1.41, 2.6, 27.4], [1.08, 6.43, 26.99], [-5.2, 8.09, 26.79], [-6.15, 6.16, 26.77], [-4.1, 4.59, 26.74], [-3.45, 6.76, 26.41], [0.44, 5.06, 26.1], [-10.64, 7.77, 43.45], [-10.47, 15.08, 42.76], [-13.64, 11.7, 42.39], [-11.73, 10.4, 42.45], [-8.62, 13.79, 42.25], [-9.4, 7.39, 42.33], [-9.12, 11.56, 41.88], [-5.03, 11.1, 42.41], [-11.93, 12.65, 41.31], [-6.59, 12.76, 40.83], [-10.75, 11.31, 41.31], [-7.16, 10.46, 41.28], [-7.98, 8.32, 41.85], [-11.96, 14.86, 41.21], [-5.48, 8.86, 40.8], [-9.83, 14.02, 40.31], [-10.68, 10.46, 39.79], [-7.58, 10.06, 39.23], [-9.46, 8.6, 39.06], [-6.91, 7.19, 38.97], [-5.53, 8.93, 38.59], [-9.42, 13.95, 38.64], [-13.14, 12.64, 38.36], [-7.75, 13.57, 38.25], [-5.52, 11.96, 38.03], [-13.59, 10.1, 37.96], [-7.66, 6.12, 37.78], [-11.57, 11.08, 37.77], [-10.2, 12.82, 37.54], [-7.72, 11.42, 37.44], [-9.55, 9.95, 37.25], [-6.32, 9.69, 36.66], [-12.79, 14.3, 36.16], [-11.47, 11.3, 35.57], [-10.7, 13.53, 35.38], [-8.56, 11.67, 35.29], [-9.72, 9.8, 35.05], [-6.13, 9.09, 35.04], [-9.98, 7.56, 34.88], [-10.87, 15.81, 34.83], [-8.75, 14.15, 34.37], [-7.71, 8.84, 34.32], [-7.73, 12.74, 34.16], [-7.98, 6.6, 34.15], [-5.3, 10.15, 33.92], [-12.75, 11.01, 33.81], [-11.98, 13.24, 33.63], [-10.66, 10.23, 33.04], [-7.54, 12.13, 32.54], [-8.15, 6.45, 31.95], [-6.14, 10.4, 31.76], [-13.24, 11.72, 31.66], [-11.88, 13.46, 31.43], [-10.03, 10.29, 31.42], [-9.86, 14.45, 31.24], [-8.36, 9.82, 31.21], [-6.12, 8.23, 30.95], [-10.33, 11.86, 30.71], [-13.96, 10.59, 30.53], [-8.32, 12.89, 30.51], [-10.77, 9.18, 30.29], [-8.27, 7.76, 30.14], [-6.39, 11.72, 30.0], [-12.36, 14.34, 29.42], [-13.25, 10.72, 28.96], [-8.3, 13.14, 28.31], [-11.11, 9.99, 28.15], [-9.38, 7.91, 27.96], [-6.75, 11.46, 27.87], [-12.26, 13.76, 27.77], [-6.93, 9.07, 28.22], [-11.32, 12.29, 27.5], [-9.01, 10.51, 27.13], [-4.7, 10.35, 27.01], [-8.26, 8.89, 27.07], [-14.12, 11.28, 27.01], [-11.39, 14.82, 26.66], [-9.46, 13.23, 26.42], [-12.39, 9.84, 26.45], [-7.47, 8.47, 25.58]], "relaxed_positions_A": [[-9.59, 13.57, 7.14], [-11.51, 14.85, 6.96], [-11.51, 12.28, 6.95], [-11.51, 10.85, 8.81], [-9.59, 12.2, 8.91], [-13.43, 9.5, 8.91], [-9.59, 13.57, 10.83], [-11.51, 14.92, 10.8], [-11.51, 12.21, 10.8], [-11.51, 10.85, 12.73], [-9.59, 12.21, 12.73], [-13.43, 9.5, 12.73], [-9.59, 13.57, 14.64], [-11.51, 14.92, 14.64], [-11.51, 12.21, 14.64], [-11.51, 10.85, 16.56], [-9.59, 12.21, 16.56], [-13.43, 9.5, 16.56], [-9.59, 13.57, 18.48], [-11.51, 14.92, 18.48], [-11.51, 12.21, 18.48], [-11.56, 10.78, 20.42], [-9.63, 12.14, 20.43], [-9.62, 14.85, 20.39], [-9.69, 13.39, 22.35], [-11.56, 14.76, 22.19], [-11.69, 12.05, 22.46], [-11.73, 10.54, 24.33], [-9.85, 11.97, 24.5], [-9.81, 14.56, 24.22], [-5.75, 8.14, 7.14], [-7.67, 9.43, 6.96], [-7.67, 6.85, 6.95], [-7.67, 5.43, 8.81], [-5.75, 6.78, 8.91], [-5.75, 9.5, 8.91], [-5.76, 8.14, 10.83], [-7.67, 9.5, 10.8], [-7.67, 6.78, 10.8], [-7.67, 5.43, 12.73], [-5.76, 6.78, 12.73], [-5.76, 9.5, 12.73], [-5.76, 8.14, 14.64], [-7.67, 9.5, 14.64], [-7.67, 6.78, 14.64], [-7.67, 5.43, 16.56], [-5.76, 6.78, 16.56], [-5.76, 9.5, 16.56], [-5.76, 8.14, 18.48], [-7.67, 9.5, 18.48], [-7.67, 6.78, 18.48], [-7.61, 5.52, 20.5], [-5.79, 6.9, 20.46], [-5.7, 9.6, 20.43], [-5.64, 8.5, 22.44], [-7.73, 9.5, 22.3], [-7.6, 6.95, 22.61], [-7.38, 6.02, 24.71], [-5.3, 7.5, 24.42], [-5.63, 10.52, 24.02], [-9.59, 8.14, 7.14], [-11.51, 9.43, 6.96], [-7.67, 12.28, 6.95], [-7.67, 10.85, 8.81], [-5.75, 12.2, 8.91], [-9.59, 9.5, 8.91], [-9.59, 8.14, 10.83], [-11.51, 9.5, 10.8], [-7.67, 12.21, 10.8], [-7.67, 10.85, 12.73], [-9.59, 6.78, 12.73], [-9.59, 9.5, 12.73], [-9.59, 8.14, 14.64], [-11.51, 9.5, 14.64], [-7.67, 12.21, 14.64], [-7.67, 10.85, 16.56], [-9.59, 6.78, 16.56], [-9.59, 9.5, 16.56], [-9.59, 8.14, 18.48], [-11.51, 9.5, 18.48], [-7.67, 12.21, 18.48], [-7.68, 10.84, 20.42], [-9.59, 6.8, 20.46], [-9.62, 9.47, 20.43], [-9.65, 8.1, 22.34], [-11.66, 9.37, 22.28], [-7.72, 12.13, 22.49], [-7.9, 10.57, 24.32], [-7.38, 12.28, 25.75], [-9.83, 9.32, 24.17], [-1.92, 8.14, 7.14], [-3.83, 9.43, 6.96], [-3.83, 6.85, 6.95], [-3.84, 5.43, 8.81], [-1.92, 6.78, 8.91], [-5.75, 4.08, 8.91], [-1.92, 8.14, 10.83], [-3.84, 9.5, 10.8], [-3.84, 6.78, 10.8], [-3.84, 5.43, 12.73], [-1.92, 6.78, 12.73], [-5.76, 4.07, 12.73], [-1.92, 8.14, 14.64], [-3.84, 9.5, 14.64], [-3.84, 6.78, 14.64], [-3.84, 5.43, 16.56], [-1.92, 6.78, 16.56], [-5.76, 4.07, 16.56], [-1.92, 8.14, 18.48], [-3.84, 9.5, 18.48], [-3.84, 6.78, 18.48], [-3.81, 5.52, 20.39], [-1.9, 6.84, 20.37], [-5.69, 4.17, 20.38], [-1.77, 8.38, 22.31], [-3.61, 9.69, 22.44], [-3.78, 7.08, 22.16], [-3.59, 6.02, 24.1], [-1.64, 6.98, 24.0], [-5.35, 4.65, 24.62], [-13.43, 13.57, 7.14], [0.0, 4.0, 6.96], [0.0, 1.43, 6.95], [-15.35, 10.85, 8.81], [-13.43, 12.2, 8.91], [1.92, 4.08, 8.91], [-13.43, 13.57, 10.83], [0.0, 4.07, 10.8], [0.0, 1.35, 10.8], [0.0, 0.0, 12.73], [-13.43, 12.21, 12.73], [1.92, 4.07, 12.73], [-13.43, 13.57, 14.64], [0.0, 4.07, 14.64], [0.0, 1.36, 14.64], [-15.35, 10.85, 16.56], [-13.43, 12.21, 16.56], [1.92, 4.07, 16.56], [1.92, 2.71, 18.48], [0.0, 4.07, 18.48], [0.0, 1.36, 18.48], [-11.52, 16.22, 20.37], [-13.44, 12.15, 20.35], [1.85, 4.04, 20.4], [1.83, 2.61, 22.23], [-0.18, 4.02, 22.26], [0.05, 1.2, 22.34], [3.57, 5.09, 24.14], [-13.78, 11.72, 24.81], [1.77, 3.88, 23.98], [-1.92, 2.71, 7.14], [-3.83, 4.0, 6.96], [0.0, 6.85, 6.95], [0.0, 5.43, 8.81], [1.92, 6.78, 8.91], [-1.92, 4.08, 8.91], [-1.92, 2.71, 10.83], [-3.84, 4.07, 10.8], [0.0, 6.78, 10.8], [0.0, 5.43, 12.73], [1.92, 6.78, 12.73], [-1.92, 4.07, 12.73], [-1.92, 2.71, 14.64], [-3.84, 4.07, 14.64], [0.0, 6.78, 14.64], [0.0, 5.43, 16.56], [1.92, 6.78, 16.56], [-1.92, 4.07, 16.56], [-1.92, 2.71, 18.48], [-3.84, 4.07, 18.48], [0.0, 6.78, 18.48], [-0.04, 5.42, 20.34], [1.97, 6.75, 20.37], [-1.96, 4.07, 20.35], [-1.94, 2.62, 22.28], [-3.66, 4.26, 22.39], [0.03, 6.85, 22.11], [-0.02, 5.43, 24.02], [1.89, 6.66, 24.07], [-2.36, 4.36, 25.04], [-1.03, 5.04, 43.41], [-4.7, 6.92, 42.72], [-4.03, 8.98, 42.36], [-2.12, 7.68, 42.41], [-2.84, 5.63, 42.21], [0.21, 4.66, 42.29], [-3.35, 3.41, 41.84], [0.75, 2.94, 42.38], [-6.16, 4.49, 41.27], [-0.82, 4.6, 40.79], [-1.14, 8.58, 41.27], [-1.39, 2.3, 41.24], [1.63, 5.59, 41.82], [-6.19, 6.7, 41.17], [0.29, 0.71, 40.77], [-4.06, 5.87, 40.28], [-1.07, 7.73, 39.75], [-1.81, 1.91, 39.2], [0.15, 5.88, 39.02], [2.7, 4.47, 38.94], [0.24, 0.77, 38.55], [-3.65, 5.8, 38.6], [-3.53, 9.91, 38.32], [-1.97, 5.42, 38.21], [0.26, 3.81, 38.0], [-3.98, 7.37, 37.92], [1.95, 3.39, 37.74], [-1.96, 8.36, 37.73], [-4.43, 4.67, 37.51], [-1.94, 3.27, 37.4], [0.06, 7.22, 37.21], [-0.54, 1.54, 36.62], [-7.02, 6.15, 36.12], [-1.86, 8.57, 35.54], [-4.93, 5.38, 35.35], [-2.79, 3.52, 35.25], [-0.11, 7.07, 35.02], [-0.36, 0.93, 35.0], [-0.37, 4.83, 34.84], [-5.1, 7.66, 34.79], [-2.97, 6.0, 34.33], [1.9, 6.11, 34.29], [-1.95, 4.58, 34.12], [1.63, 3.87, 34.11], [0.47, 2.0, 33.88], [-3.14, 8.28, 33.78], [-6.21, 5.09, 33.59], [-1.05, 7.51, 33.0], [-1.77, 3.98, 32.51], [1.46, 3.72, 31.91], [-0.37, 2.25, 31.72], [-3.63, 8.99, 31.62], [-6.11, 5.31, 31.39], [-0.42, 7.56, 31.38], [-4.09, 6.29, 31.2], [1.25, 7.03, 31.22], [-0.25, 0.26, 30.68], [-4.46, 3.76, 30.79], [-4.41, 7.86, 30.51], [-2.49, 4.72, 30.49], [-1.4, 6.61, 30.26], [1.43, 5.03, 30.23], [-0.48, 3.56, 29.91], [-7.17, 5.88, 29.41], [-4.05, 7.84, 28.81], [-2.45, 4.8, 28.2], [-1.92, 7.07, 28.0], [0.44, 5.71, 28.45], [-0.52, 3.68, 27.67], [-7.0, 5.16, 27.85], [-1.04, 1.43, 27.04], [-1.99, 9.29, 27.86], [0.0, 7.77, 26.8], [1.43, 2.57, 27.35], [1.1, 6.4, 26.96], [-5.15, 8.09, 26.78], [-6.11, 6.17, 26.73], [-4.06, 4.57, 26.71], [-3.42, 6.73, 26.36], [0.45, 5.04, 26.07], [-10.63, 7.76, 43.41], [-10.46, 15.06, 42.72], [-13.63, 11.69, 42.36], [-11.71, 10.39, 42.41], [-8.6, 13.77, 42.21], [-9.39, 7.37, 42.29], [-9.1, 11.55, 41.84], [-5.01, 11.08, 42.38], [-11.92, 12.63, 41.27], [-6.58, 12.74, 40.79], [-10.74, 11.29, 41.27], [-7.15, 10.44, 41.24], [-7.96, 8.31, 41.82], [-11.95, 14.84, 41.17], [-5.46, 8.85, 40.77], [-9.82, 14.01, 40.28], [-10.66, 10.44, 39.75], [-7.56, 10.05, 39.2], [-9.45, 8.59, 39.02], [-6.9, 7.18, 38.94], [-5.52, 8.91, 38.55], [-9.41, 13.94, 38.6], [-13.13, 12.62, 38.32], [-7.73, 13.56, 38.21], [-5.5, 11.95, 38.0], [-13.57, 10.09, 37.92], [-7.64, 6.1, 37.74], [-11.55, 11.07, 37.73], [-10.19, 12.81, 37.51], [-7.7, 11.41, 37.4], [-9.54, 9.94, 37.21], [-6.3, 9.68, 36.62], [-12.78, 14.29, 36.12], [-11.45, 11.28, 35.54], [-10.69, 13.52, 35.35], [-8.54, 11.66, 35.25], [-9.7, 9.79, 35.02], [-6.12, 9.07, 35.0], [-9.97, 7.55, 34.84], [-10.86, 15.8, 34.79], [-8.73, 14.14, 34.33], [-7.7, 8.82, 34.29], [-7.71, 12.72, 34.12], [-7.96, 6.59, 34.11], [-5.28, 10.14, 33.88], [-12.73, 11.0, 33.78], [-11.97, 13.23, 33.59], [-10.64, 10.22, 33.0], [-7.52, 12.12, 32.51], [-8.13, 6.43, 31.91], [-6.12, 10.39, 31.72], [-13.23, 11.71, 31.62], [-11.87, 13.45, 31.39], [-10.02, 10.27, 31.38], [-9.84, 14.43, 31.2], [-8.34, 9.81, 31.16], [-6.1, 8.23, 30.88], [-10.32, 11.84, 30.65], [-13.94, 10.58, 30.5], [-8.3, 12.88, 30.49], [-10.74, 9.15, 30.25], [-8.28, 7.74, 30.13], [-6.37, 11.71, 29.96], [-12.34, 14.34, 29.36], [-13.22, 10.69, 28.93], [-8.28, 13.12, 28.28], [-11.09, 9.98, 28.13], [-9.35, 7.92, 27.93], [-6.72, 11.46, 27.85], [-12.25, 13.76, 27.72], [-6.88, 9.09, 28.14], [-11.31, 12.28, 27.44], [-8.99, 10.51, 27.06], [-4.66, 10.37, 26.93], [-8.23, 8.9, 27.02], [-14.09, 11.26, 27.0], [-11.38, 14.82, 26.6], [-9.43, 13.21, 26.41], [-12.37, 9.83, 26.42], [-7.49, 8.46, 25.51]], "largest_force_eV_per_A": 0.061}, "notes_on_the_results": {"warnings": ["The joined cell has rearranged, moving an atom of F in CaF₂ by 2.2 Å and an atom of O in Y₂GeO₅ by 1.5 Å, and another search could end elsewhere.", "The crystals have begun to react or mix, and the values include that. These atoms have lost at least half of their shortest bonds to their own crystal, and are bonded to the other: 1 F of CaF₂ (from Ca to Y)."]}, "run_times": ["structure search with the learned potential PET-MAD and D3 (340 atoms): 1,198 s on 16 vCPUs (Intel Xeon).", "r²SCAN+rVV10 potentials and edges of a bulk crystal in our DFT code, 2 runs (3 to 32 atoms): 9 to 24 s each on 16 vCPUs (Intel Xeon).", "HSE06 band edges of a bulk crystal in our DFT code (3 atoms): 5 s on 16 vCPUs (Intel Xeon).", "HSE06 band edges of a bulk crystal in our DFT code (32 atoms): 8 s on 60 vCPUs (AMD EPYC).", "r²SCAN+rVV10 relaxation of a slab in our DFT code (340 atoms): 2,413 s on 60 vCPUs (Intel Xeon).", "r²SCAN+rVV10 single point of a slab in our DFT code (340 atoms): 390 s on 60 vCPUs (Intel Xeon).", "r²SCAN+rVV10 relaxation of a slab in our DFT code, 2 runs (160 to 180 atoms): 384 to 682 s each on 16 vCPUs (Intel Xeon).", "r²SCAN+rVV10 single point of a slab in our DFT code, 2 runs (160 to 180 atoms): 264 to 308 s each on 16 vCPUs (Intel Xeon)."]}